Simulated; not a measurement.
{"material": "amorphous Si₇₈Sr₂₂ oxide", "family": "silicate, aluminate and oxynitride glasses", "design": {"Al": 0, "Mg": 0, "Sr": 22, "La": 0, "Y": 0, "Sc": 0, "Ta": 0, "Ti": 0, "nitrogen": 0}, "nominal_atomic_percent": {"Si": 28.06, "Sr": 7.91, "O": 64.03}, "method": "One small cell of this glass, which a learned potential quenched from the melt. r²SCAN in the DFT code relaxed the atoms without spin, in a cell whose volume the potential had set, and HSE06 was run on the result. A gap lies between a cell's highest filled and lowest empty levels at Γ, so tail and defect states count. The formation energy is from the elements' crystals and O₂ and N₂ molecules, with no correction. The quench is many orders of magnitude faster than any real melt's, and the glass has no hydrogen or pores, so a deposited film may be denser or lighter. This composition may crystallise or unmix when it is really melted.", "check_against_measurements": "None of these values has been checked against measurements.", "atoms_in_the_cell": {"O": 50, "Si": 22, "Sr": 6}, "shows_crystalline_order": false, "formation_energy_ev_per_atom": -2.994, "r2scan_gap_ev": 4.005, "hse06_gap_ev": 5.043, "relaxation": {"converged": true, "steps": 9, "energy_change_ev": -0.133, "largest_force_left_ev_per_angstrom": 0.042}, "structure_from_the_learned_potential": {"cubic_cell_side_angstrom": 10.588, "positions_angstrom": {"O": [[6.799, 3.992, 1.363], [7.623, 8.034, 5.586], [6.47, 9.698, 7.45], [0.226, 5.881, 8.308], [1.523, 0.385, 10.258], [1.931, 3.858, 9.085], [3.591, 2.859, 5.633], [1.129, 1.936, 6.119], [2.559, 0.039, 4.155], [3.521, 8.979, 10.456], [6.677, 5.019, 8.991], [1.481, 6.673, 1.641], [3.134, 5.593, 10.491], [6.831, 1.382, 1.584], [1.541, 4.433, 6.657], [5.39, 7.228, 9.855], [5.071, 0.855, 3.62], [2.882, 7.77, 7.636], [9.764, 7.799, 2.175], [5.461, 7.232, 6.889], [0.76, 3.587, 1.848], [10.376, 10.328, 4.406], [9.037, 2.672, 0.866], [3.419, 6.263, 5.572], [1.012, 9.08, 8.65], [9.185, 1.594, 5.894], [6.714, 2.946, 3.729], [1.485, 3.894, 4.295], [3.914, 5.416, 7.983], [1.323, 9.206, 1.426], [6.011, 3.012, 7.327], [7.851, 6.682, 0.191], [6.944, 2.446, 9.76], [3.213, 10.478, 7.641], [10.42, 0.756, 8.123], [1.417, 9.212, 6.128], [7.558, 7.487, 8.328], [6.0, 9.039, 1.101], [3.408, 0.193, 1.633], [8.917, 4.306, 2.907], [9.884, 1.936, 3.278], [1.273, 8.271, 3.829], [10.152, 3.285, 7.823], [4.561, 3.504, 9.553], [2.958, 2.328, 2.828], [4.133, 7.194, 1.674], [3.106, 4.832, 2.414], [7.756, 0.522, 3.935], [6.655, 5.575, 3.608], [9.55, 9.83, 10.068]], "Si": [[0.736, 4.395, 8.097], [7.27, 4.318, 2.903], [2.247, 9.263, 7.569], [6.871, 6.555, 9.537], [9.287, 0.947, 4.402], [2.463, 9.995, 0.589], [6.573, 1.391, 3.202], [3.385, 4.584, 9.274], [2.983, 6.084, 1.414], [0.73, 7.981, 2.292], [7.419, 2.651, 0.695], [3.494, 0.851, 3.082], [2.077, 3.659, 2.815], [2.052, 3.218, 5.688], [3.939, 6.74, 7.0], [9.837, 3.146, 2.214], [6.052, 3.522, 8.83], [0.268, 10.384, 9.345], [4.818, 8.15, 0.507], [6.83, 8.19, 6.954], [10.346, 1.893, 7.008], [1.274, 9.726, 4.611]], "Sr": [[7.48, 7.827, 3.013], [7.198, 10.048, 9.798], [5.333, 4.569, 5.503], [10.023, 7.347, 10.103], [4.972, 0.891, 6.528], [1.027, 6.644, 5.819]]}}, "structure_relaxed_by_dft": {"cubic_cell_side_angstrom": 10.588, "positions_angstrom": {"O": [[6.819, 4.002, 1.357], [7.597, 8.049, 5.551], [6.398, 9.683, 7.42], [0.21, 5.847, 8.305], [1.534, 0.357, 10.253], [1.933, 3.832, 9.05], [3.586, 2.867, 5.627], [1.14, 1.924, 6.131], [2.578, 0.034, 4.113], [3.499, 8.95, 10.472], [6.69, 5.065, 9.001], [1.477, 6.684, 1.688], [3.041, 5.622, 10.473], [6.846, 1.383, 1.571], [1.516, 4.425, 6.628], [5.403, 7.266, 9.858], [5.097, 0.852, 3.598], [2.895, 7.799, 7.624], [9.776, 7.812, 2.207], [5.461, 7.182, 6.839], [0.763, 3.548, 1.823], [10.398, 10.338, 4.376], [9.04, 2.655, 0.846], [3.382, 6.259, 5.572], [1.008, 9.056, 8.644], [9.193, 1.553, 5.91], [6.759, 2.94, 3.714], [1.469, 3.838, 4.268], [3.877, 5.424, 7.975], [1.349, 9.227, 1.481], [5.996, 3.072, 7.346], [7.855, 6.759, 0.18], [6.938, 2.483, 9.749], [3.197, 10.517, 7.725], [10.418, 0.73, 8.139], [1.443, 9.277, 6.137], [7.537, 7.531, 8.311], [5.97, 9.019, 1.158], [3.462, 0.187, 1.597], [8.936, 4.333, 2.854], [9.847, 1.958, 3.289], [1.273, 8.267, 3.868], [10.154, 3.257, 7.828], [4.564, 3.567, 9.585], [2.988, 2.318, 2.814], [4.146, 7.148, 1.675], [3.094, 4.807, 2.392], [7.762, 0.504, 3.934], [6.676, 5.575, 3.604], [9.58, 9.786, 10.101]], "Si": [[0.735, 4.378, 8.076], [7.288, 4.33, 2.891], [2.26, 9.289, 7.595], [6.881, 6.597, 9.531], [9.294, 0.94, 4.408], [2.468, 9.987, 0.596], [6.598, 1.393, 3.185], [3.356, 4.601, 9.267], [2.965, 6.083, 1.413], [0.736, 7.998, 2.333], [7.414, 2.659, 0.681], [3.526, 0.838, 3.049], [2.073, 3.628, 2.795], [2.051, 3.212, 5.676], [3.924, 6.739, 6.989], [9.829, 3.14, 2.193], [6.044, 3.586, 8.839], [0.273, 10.349, 9.358], [4.808, 8.14, 0.525], [6.802, 8.194, 6.916], [10.363, 1.865, 7.02], [1.298, 9.738, 4.61]], "Sr": [[7.478, 7.841, 3.033], [7.215, 9.873, 9.756], [5.316, 4.614, 5.477], [10.055, 7.282, 10.141], [4.957, 0.951, 6.63], [1.002, 6.681, 5.917]]}}, "run_times": ["a learned potential's quench at 7 K/ps in LAMMPS, 4 melts to a run, 4 runs (398 to 400 atoms): 2,778 to 3,917 s each on 4 vCPUs (AMD EPYC).", "a learned potential's quench of 6 small cells in LAMMPS (78 atoms): 212 s on 4 vCPUs (AMD EPYC).", "r²SCAN relaxation, 6 runs (78 to 81 atoms): 44 to 106 s each on 16 vCPUs (Intel Xeon).", "r²SCAN single point, 6 runs (78 to 81 atoms): 8 to 13 s each on 16 vCPUs (Intel Xeon).", "HSE06 single point, 6 runs (78 to 81 atoms): 23 to 31 s each on 16 vCPUs (Intel Xeon)."]}